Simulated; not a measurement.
{"subject": "a clean grain boundary", "material": "CoSi2 (fluorite)", "boundary": "Σ17 (223)[1-10] symmetric tilt boundary", "method": "Plane-wave PAW DFT in our DFT code, at 0 K, without vibrations or spin–orbit coupling. The cell is a periodic bicrystal of 120 atoms, with two equivalent boundaries about 13 Å apart. r²SCAN relaxed its atoms (to 0.01 eV/Å, from a shaken start in place of the program's test for saddles) and its third vector, with the other two held at r²SCAN's bulk lattice. The boundary's energy is the bicrystal's excess over the perfect crystal, on the same k-points in the plane. The work of separation is the energy to part one boundary into two faces in the same repeat, so it has no plastic work and no larger reconstruction. The faces are as the cut leaves them, and may keep part of the boundary. r²SCAN relaxed the faces on a coarser mesh, and their energy is on the bicrystal's. The values in PBEsol and RPBE are single points on r²SCAN's structures, scaled evenly to each method's own bulk volume. The bicrystal's mesh has 64 k-points, a Gaussian smearing of 0.15 eV is extrapolated to none, and the smooth cutoff's middle is 510 eV in r²SCAN, 450 eV in PBEsol and 450 eV in RPBE. The search for lower electronic states was on for these energies.", "search": "Potentials only proposed the structures. 3,742 trials, many with annealing, varied the grains' slide and the boundary's number of atoms, in repeats of up to 2 coincidence cells, at the crystal's own composition. Most ran on the learned potential NEP89, and the learned potential PET-MAD ranked the best. The first two searches, which were independent, did not end on the same energy. r²SCAN relaxed 5 candidates, and this is the lowest that ended soundly, or the simplest within 0.003 J/m² plus 0.7% of it. The cut is the weakest that the potential found among 110 flat and wavy ones.", "lab_check": "Our energies of conducting compounds' boundaries have no lab check, as we found no usable measurement.", "our_tests": "These are of samples from all our crystals. Of 62 boundaries searched again, about three times as long and from other seeds, 4 fell by 3 to 5% in energy and no other by over 1%. In 30, grains 1.7 times as thick changed the energy by 1.3% on average (at most 6.5%), and the excess volume by 0.03 Å (10% of its mean). Relaxing 13 again, with no symmetry and the program's own tolerances and test for saddles, left 12 within 0.5%, while one grain of the other transformed. On six, VASP's r²SCAN was within 3% of our DFT code's in the work of separation, and in the energy within 4%, or 0.003 J/m² for a twin of 0.02.", "doubts": ["Its work of separation is an upper bound, as a larger repeat or a further search may find a weaker cut.", "Some of these results are doubtful; see the notes after them."], "geometry": {"relation": "The upper grain is the lower one turned by 180° about the boundary's normal.", "disorientation_deg": 61.9, "lower_grain's_directions": {"x": "[1-10]", "y": "[33-4]"}, "r²SCAN_lattice_constants_A": [5.316, 5.316, 5.316], "in_series": ["symmetric tilt about [1-10], at 86.6° (the tilt angle, which is 0° on (001))"]}, "boundary_energy_J_m2": {"r²SCAN": 1.354, "PBEsol": 1.183, "RPBE": 1.059}, "work_of_separation_J_m2": {"r²SCAN": 2.59, "PBEsol": 2.81, "RPBE": 2.06}, "agreement": "The methods agree on the sign of the boundary's energy, and span 22% of r²SCAN's value. The methods agree on the sign of the work of separation, and span 29% of r²SCAN's value.", "r²SCAN_form": {"about": "A bond joins unlike atoms within 2.88 Å, so any between like atoms go uncounted. An atom is disturbed if its nearest shells, of twelve or more atoms, lie, as a root mean square, over a tenth of the shortest bond from their places in either grain. A hole's radius is the distance from its middle to the nearest nucleus. Counts are for one boundary.", "excess_volume_A3_per_A2": 0.14, "repeat_in_coincidence_cells": 1, "repeat's_area_A2": 58.2, "the_boundary's_plane_is": "no mirror or glide plane", "disturbed_atoms_per_nm2": 77.3, "net_bonds_missing_per_nm2": 0.0, "bonds_cut_in_separation_per_nm2": 17.2, "shortest_distances_A": {"bicrystal": {"Co–Co": 2.38, "Co–Si": 2.2, "Si–Si": 2.3}, "bulk": {"Co–Co": 3.76, "Co–Si": 2.3, "Si–Si": 2.66}}, "roomiest_hole's_radius_A": {"bicrystal": 2.31, "bulk": 2.3}}, "r²SCAN_sites": {"about": "The 12 most disturbed of the boundary's unlike sites, and then the bulk's.", "columns": ["element", "height_over_the_boundary_A", "in_each_repeat", "bonds", "shortest_bond_A", "mean_bond_A", "voronoi_volume_A3", "bader_charge_e"], "rows": [["Co", -0.03, 1, 8, 2.27, 2.49, 12.4, -0.46], ["Co", -0.82, 1, 7, 2.26, 2.35, 10.9, -0.74], ["Si", -0.09, 1, 3, 2.22, 2.22, 12.8, 0.51], ["Si", 1.12, 1, 3, 2.2, 2.27, 15.0, 0.35], ["Si", -1.74, 1, 3, 2.3, 2.32, 13.0, 0.13], ["Si", 0.19, 1, 5, 2.26, 2.4, 13.0, 0.41], ["Si", -0.7, 1, 4, 2.23, 2.42, 13.6, 0.46], ["Si", -2.0, 1, 5, 2.34, 2.39, 13.3, 0.37], ["Co", 1.08, 1, 8, 2.22, 2.36, 12.0, -0.86], ["Si", 0.32, 1, 4, 2.27, 2.37, 14.3, 0.49], ["Si", -1.2, 1, 4, 2.28, 2.35, 13.8, 0.49], ["Co", -2.2, 1, 8, 2.2, 2.3, 10.9, -1.04], ["Co", "bulk", null, 8, 2.3, 2.3, 10.6, -1.16], ["Si", "bulk", null, 4, 2.3, 2.3, 13.5, 0.58]]}, "r²SCAN_other_forms": [{"repeat_in_coincidence_cells": 1, "boundary_energy_J_m2": 1.363, "excess_volume_A3_per_A2": 0.13}, {"repeat_in_coincidence_cells": 1, "boundary_energy_J_m2": 1.363, "excess_volume_A3_per_A2": 0.18}], "r²SCAN_structure": {"about": "The relaxed bicrystal, in Cartesian Å. One boundary lies at z = 13.04, and the other at about 0.", "cell": [[3.759, 0.0, 0.0], [0.0, 15.497, 0.0], [0.0, 0.0, 26.074]], "atoms": ["Si 2.82 3.06 0.19", "Si 0.94 14.60 0.32", "Si 2.82 7.83 0.41", "Co 2.82 10.19 1.08", "Si 2.82 12.59 1.12", "Si 0.94 4.46 1.37", "Co 0.94 6.80 1.41", "Si 2.82 1.35 1.89", "Si 0.94 8.97 2.03", "Si 2.82 5.93 2.30", "Co 2.82 3.65 2.48", "Si 0.94 13.47 2.56", "Co 0.94 0.27 2.58", "Si 0.94 2.51 3.30", "Co 2.82 12.46 3.33", "Si 2.82 10.15 3.36", "Si 0.94 6.98 3.75", "Si 2.82 14.82 3.77", "Co 0.94 9.22 4.26", "Si 0.94 11.55 4.44", "Co 2.82 5.90 4.57", "Si 2.82 3.62 4.72", "Si 0.94 0.54 5.05", "Si 2.82 8.25 5.11", "Co 0.94 2.73 5.60", "Si 0.94 5.07 5.65", "Si 2.82 12.89 5.68", "Co 2.82 15.14 6.08", "Si 0.94 9.71 6.46", "Si 2.82 1.87 6.62", "Co 0.94 12.00 6.64", "Si 2.82 6.49 6.85", "Si 0.94 14.26 7.16", "Co 2.82 8.73 7.39", "Si 2.82 11.08 7.64", "Si 0.94 3.23 7.80", "Co 0.94 5.63 7.83", "Si 0.94 7.86 8.36", "Si 2.82 0.04 8.47", "Si 2.82 4.69 8.63", "Si 0.94 12.38 8.89", "Co 2.82 2.43 8.94", "Co 0.94 14.60 9.53", "Si 2.82 9.21 9.58", "Co 2.82 11.48 9.84", "Si 0.94 1.35 9.88", "Si 0.94 5.90 10.04", "Si 2.82 13.67 10.67", "Co 2.82 4.71 10.83", "Co 0.94 8.30 10.96", "Si 0.94 10.74 11.03", "Si 2.82 2.47 11.20", "Si 2.82 7.02 11.30", "Si 0.94 15.02 11.83", "Si 0.94 4.07 12.01", "Co 2.82 11.68 12.22", "Co 0.94 1.77 12.27", "Si 2.82 9.39 12.33", "Si 2.82 5.43 12.95", "Co 2.82 14.15 13.00", "Si 0.94 12.43 13.23", "Si 2.82 0.90 13.36", "Si 0.94 7.67 13.45", "Co 0.94 5.30 14.12", "Si 0.94 2.91 14.16", "Si 2.82 11.04 14.41", "Co 2.82 8.69 14.45", "Si 0.94 14.14 14.93", "Si 2.82 6.53 15.07", "Si 0.94 9.57 15.34", "Co 0.94 11.84 15.51", "Si 2.82 2.02 15.60", "Co 2.82 15.22 15.62", "Si 2.82 12.98 16.34", "Co 0.94 3.04 16.37", "Si 0.94 5.35 16.39", "Si 2.82 8.51 16.79", "Si 0.94 0.68 16.80", "Co 2.82 6.28 17.29", "Si 2.82 3.94 17.47", "Co 0.94 9.60 17.61", "Si 0.94 11.88 17.75", "Si 2.82 14.96 18.09", "Si 0.94 7.24 18.15", "Co 2.82 12.77 18.64", "Si 2.82 10.42 18.69", "Si 0.94 2.61 18.72", "Co 0.94 0.35 19.12", "Si 2.82 5.78 19.49", "Si 0.94 13.63 19.66", "Co 2.82 3.49 19.68", "Si 0.94 9.01 19.88", "Si 2.82 1.24 20.20", "Co 0.94 6.77 20.43", "Si 0.94 4.42 20.68", "Si 2.82 12.27 20.83", "Co 2.82 9.87 20.86", "Si 2.82 7.64 21.40", "Si 0.94 15.46 21.50", "Si 0.94 10.80 21.67", "Si 2.82 3.12 21.93", "Co 0.94 13.07 21.97", "Co 2.82 0.90 22.57", "Si 0.94 6.28 22.62", "Co 0.94 4.02 22.88", "Si 2.82 14.15 22.92", "Si 2.82 9.59 23.08", "Si 0.94 1.83 23.70", "Co 0.94 10.79 23.87", "Co 2.82 7.19 23.99", "Si 2.82 4.76 24.07", "Si 0.94 13.03 24.24", "Si 0.94 8.47 24.33", "Si 2.82 0.47 24.87", "Si 2.82 11.42 25.05", "Co 0.94 3.81 25.25", "Co 2.82 13.73 25.31", "Si 0.94 6.10 25.37", "Si 0.94 10.07 25.98", "Co 0.94 1.34 26.04"]}, "notes_on_the_results": {"doubts": ["So one of another composition may be lower.", "Few or none of the search's random starts led straight to this form, so a lower one may well exist.", "With all its atoms free, the cleaved cell's thin grains or its second boundary changed, and r²SCAN's work of separation was 2.52 J/m². So the half of it around that boundary was held, which can leave the work a few per cent high.", "On the final mesh the cleaved cell has a force of 0.9 eV/Å left, counting its held atoms.", "The grains are distorted even in their middles (an atom's neighbours lie up to 0.25 Å from their places), so the two boundaries interact. ", "Its other forms may differ from it only in their grains' thickness.", "75% of the cell's atoms fit neither grain, so this is a wide layer, perhaps of another phase, whose energy needn't be a sharp boundary's and may depend on the cell."]}, "run_times": ["search for the boundary's low forms, on the learned potential NEP89 (in LAMMPS) and the learned potential PET-MAD, 6 runs: 1,381 to 1,805 s each on 16 vCPUs (AMD EPYC).", "r²SCAN relaxation of the bulk, in our DFT code (3 atoms): 19 s on 16 vCPUs (AMD EPYC).", "r²SCAN relaxation of one form of the boundary, with single points of it and of the perfect crystal, in our DFT code, 4 runs (114 to 120 atoms): 405 to 662 s each on 16 vCPUs (AMD EPYC, Intel Xeon).", "r²SCAN relaxation of one form of the boundary, with single points of it and of the perfect crystal, in our DFT code (240 atoms): 543 s on 32 vCPUs (AMD EPYC).", "r²SCAN single points of the bicrystal and the perfect crystal, in our DFT code, 3 runs (120 atoms): 639 to 874 s each on 32 vCPUs (AMD EPYC, Intel Xeon).", "search for the weakest cut, on the learned potential PET-MAD, 2 runs (120 atoms): 192 to 301 s each on 16 vCPUs (AMD EPYC).", "r²SCAN relaxation and single point of the cleaved cell, in our DFT code, 2 runs (120 atoms): 759 to 762 s each on 32 vCPUs (AMD EPYC, Intel Xeon).", "PBEsol relaxation of the bulk, in our DFT code (3 atoms): 15 s on 16 vCPUs (AMD EPYC).", "PBEsol single points of the bicrystal and the perfect crystal, in our DFT code (120 atoms): 872 s on 16 vCPUs (Intel Xeon).", "PBEsol single point of the cleaved cell, in our DFT code (120 atoms): 250 s on 32 vCPUs (Intel Xeon).", "RPBE relaxation of the bulk, in our DFT code (3 atoms): 15 s on 16 vCPUs (AMD EPYC).", "RPBE single points of the bicrystal and the perfect crystal, in our DFT code (120 atoms): 437 s on 16 vCPUs (AMD EPYC).", "RPBE single point of the cleaved cell, in our DFT code (120 atoms): 450 s on 32 vCPUs (Intel Xeon)."]}